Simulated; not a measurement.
{"property": "binding of a point defect to a dislocation", "host": "Rh", "host_structure": "fcc", "dislocation": "1/2⟨110⟩ edge dislocation", "burgers_vector": "1/2⟨110⟩, 2.67 Å long", "line": "⟨112⟩", "glide_plane": "{111}", "defect": "Pt in place of Rh", "series": ["Substitutes for Rh, and its vacancy, at the 1/2⟨110⟩ edge dislocation in Rh, by defect", "Pt in place of Rh at the dislocations of Rh, by dislocation", "Substitutional Pt at the 1/2⟨110⟩ edge dislocation in fcc elements, by host"], "definition": "The defect's energy in the perfect crystal less that at its best place found at the core, each over the same cell without it, so that a positive value means attraction. The defect is defined by the atoms added and removed, and may take any shape.", "cell": "A periodic cell of 744 atoms, 9.3 Å long along the line, has two straight dislocations of opposite sign. Each lies 24 Å from the nearest other, and the cell was strained to cancel its mean normal stresses across the line, which leaves shear stresses of up to 1.4 GPa. Like dislocations repeat every 42 Å on a glide plane, which makes a split or spread core narrower than a lone one. One dislocation takes the defect.", "method": "Plane-wave PAW DFT in our DFT code, at 0 K, with no vibrations or spin–orbit coupling. Every run has a cutoff of 330 eV (the middle of its fade, and below the program's default for many elements), with our DFT code's larger frozen core for Rh, and Gaussian smearing of 0.25 eV. PBEsol relaxed the structures, at its own lattice. The values in r²SCAN and RPBE are single points on those, scaled to each one's own volume. Each supercell's energy follows our DFT code's search for lower electronic states, magnetic ones included. The reference is a perfect supercell of 288 atoms with the same length along the line. Forces are under 0.02 eV/Å, with the atoms over 11 Å across the line from the defect held, on a 1×1×2 k-mesh that is shifted by a quarter step. Half-shifted meshes of 2×2×7 and 3×3×7 in the two cells, run from the same moments with no new search, change PBEsol's binding by +0.03 eV, which is added to each method's value. They also decide between places within 0.08 eV.", "search": "At the core the learned potential PET-MAD made 47 relaxations, from unlike sites and from random leaps. DFT relaxed 6 structures: the lowest of those and some sites picked for their strain or bonding. The perfect crystal was searched likewise, with 1 in DFT.", "known_errors": "This kind of calculation narrowly missed its check against measurements. r²SCAN gave 9 of 13 bindings within a factor of 1.5 (median error 18%), while H in Al, N in Fe, O in Ta and Ag in Al were 36 to 70% too weak. Differences between like cases had 13 of 16 signs right, but a median error of 53%, where 50% was allowed. That covers only the hosts Al, Fe, Ni, Cu, Ag, Ta and W. In a test with embedded-atom potentials, this cell bound a vacancy 16% more strongly in Al and 26% more strongly in Cu than a cell over twice as wide. In 5 DFT repeats, a line at least half as long again changed the binding by 0.015 eV (3%) on average. In 11 random cases, a search twice as wide and from another seed changed none by over 0.03 eV (3%). On nine bindings in Al, Cu, Mo and W, eight of them in smaller cells, r²SCAN in VASP differed by 0.012 eV (2%) on average, and by at most 0.035 eV (9%). On 27 in Al, Nb and Ta it differed by 0.029 eV (4%) on average, and most for Fe, whose moments differed too: by 0.12 eV (14%) in Ta, and by 0.23 eV in Nb, where our DFT code found no binding. In 58 tests of r²SCAN, PBEsol and RPBE on small cells, these settings gave forces within 0.5% of those at 600 eV with the default cores.", "binding_energy_eV": {"PBEsol": 0.13, "r²SCAN": 0.13, "RPBE": 0.12}, "agreement": "All find attraction. They span 0.01 eV, or 8% of their mean size.", "by_place": {"about": "PBEsol's binding at each unlike place that it relaxed, on the relaxations' mesh, plus the finer meshes' change of the best place's binding. So the other rows can be 0.1 eV off.", "columns": ["x from the core's middle (Å)", "y", "the clean site's volume (% over the crystal's)", "nearest atoms", "binding (eV)"], "rows": [[-4.2, 1.3, 7.6, "13 Rh at 2.61–3.13 Å", 0.13], [6.0, 1.4, 6.3, "12 Rh at 2.62–2.97 Å", 0.12], [0.2, 5.6, 4.1, "12 Rh at 2.69–2.85 Å", 0.12], [18.4, -0.3, 0.0, "12 Rh at 2.68–2.70 Å", 0.0, "between the dislocations"], [-4.9, -0.9, -2.3, "11 Rh at 2.55–2.72 Å", -0.02], [-3.7, -3.1, -3.2, "12 Rh at 2.59–2.73 Å", -0.1]]}, "structures_in_PBEsol": {"about": "Of the main states. Atoms are given in Å from the guest, with z along the line, and at the core y normal to {111}. The crystal's nearest neighbours are 2.67 Å apart. A Löwdin charge depends on its basis, and suits only a comparison of the two places.", "clean_core": {"atoms_unlike_the_crystal's_by_common_neighbour_analysis_in_4.63_ang_of_line": {"hcp": 10, "other": 8}}, "at_the_core": {"ang_from_the_core's_middle": 4.4, "side": "away from the extra half-plane (stretched)", "clean_site's_Voronoi_volume_percent_over_the_crystal's": 7.6, "nearest_atoms": "13 Rh at 2.61–3.13 Å", "ang_off_its_site": 0.04, "host_atoms_that_moved_over_0.3_bonds": 0, "Lowdin_charge_e": 0.26, "moment_added_to_the_cell_muB": 0.0, "atoms": ["Pt 0.00 0.00 0.00", "Rh 0.54 -2.29 -1.14", "Rh -1.37 2.20 0.64", "Rh -0.73 -2.25 1.24", "Rh 1.52 2.10 0.70", "Rh -1.47 0.04 2.25", "Rh 1.51 -0.03 -2.24", "Rh 0.06 2.13 -1.67", "Rh -1.48 0.04 -2.40", "Rh 1.51 -0.03 2.41", "Rh -2.90 0.11 -0.13", "Rh 2.96 -0.04 0.12", "Rh 1.80 -2.27 1.14", "Rh -2.00 -2.17 -1.05", "Rh 0.06 2.12 2.97", "Rh 2.94 2.08 -1.60", "Rh -2.75 2.26 -1.70", "Rh 3.08 -2.25 -1.21"]}, "in_the_perfect_crystal": {"nearest_atoms": "12 Rh at 2.69 Å", "ang_off_its_site": 0.0, "host_atoms_that_moved_over_0.3_bonds": 0, "Lowdin_charge_e": 0.3, "moment_added_to_the_cell_muB": 0.0, "atoms": ["Pt 0.00 0.00 0.00", "Rh -1.35 0.00 2.33", "Rh 1.35 0.00 -2.33", "Rh 1.35 0.00 2.33", "Rh -1.35 0.00 -2.33", "Rh 1.35 -2.20 -0.78", "Rh 1.35 2.20 0.78", "Rh -1.35 -2.20 -0.78", "Rh 0.00 -2.20 1.55", "Rh 0.00 2.20 -1.55", "Rh -1.35 2.20 0.78", "Rh 2.69 0.00 0.00", "Rh -2.69 0.00 0.00", "Rh 0.00 2.19 3.09", "Rh 0.00 -2.19 -3.09", "Rh 2.68 2.18 -1.54", "Rh -2.68 -2.18 1.54", "Rh -2.68 2.18 -1.54", "Rh 2.68 -2.19 1.54"]}}, "run_times": ["PBEsol relaxation of the host alone in the dipole's cell, with a search for lower electronic states, in our DFT code (744 atoms): 226 s on one H200.", "a search of a defect's sites and shapes, with the learned potential PET-MAD, 2 runs (288 to 744 atoms): 94 to 131 s each on 16 vCPUs (Intel Xeon).", "PBEsol relaxation of the defect in the dipole's cell, with a search for lower electronic states, in our DFT code, 6 runs (744 atoms): 216 to 223 s each on one H100.", "PBEsol single point of the host alone in the dipole's cell, on a finer mesh, in our DFT code (744 atoms): 194 s on one H200.", "PBEsol single point of the defect in the dipole's cell, on a finer mesh, in our DFT code, which lacked memory, which ended unfinished, 3 runs: 4 s each on 32 vCPUs (AMD EPYC).", "PBEsol single point of the host alone in the dipole's cell, on a finer mesh, in our DFT code (744 atoms): 136 s on one H100.", "PBEsol single point of the defect in the dipole's cell, on a finer mesh, in our DFT code, 3 runs (744 atoms): 229 to 238 s each on one H100.", "r²SCAN single point of the defect in the dipole's cell, with a search for lower electronic states, in our DFT code (744 atoms): 389 s on one H100.", "r²SCAN single point of the host alone in the dipole's cell, with a search for lower electronic states, in our DFT code (744 atoms): 344 s on one H200.", "RPBE single point of the defect in the dipole's cell, with a search for lower electronic states, in our DFT code (744 atoms): 210 s on one H100.", "RPBE single point of the host alone in the dipole's cell, with a search for lower electronic states, in our DFT code (744 atoms): 210 s on one H200.", "PBEsol relaxation of the host alone in the perfect supercell, with a search for lower electronic states, in our DFT code (288 atoms): 783 s on 16 vCPUs (AMD EPYC).", "PBEsol relaxation of the defect in the perfect supercell, with a search for lower electronic states, in our DFT code (288 atoms): 32 s on one H100.", "PBEsol single point of the host alone in the perfect supercell, on a finer mesh, in our DFT code (288 atoms): 35 s on one H200.", "PBEsol single point of the defect in the perfect supercell, on a finer mesh, in our DFT code (288 atoms): 31 s on one H100.", "r²SCAN single point of the defect in the perfect supercell, with a search for lower electronic states, in our DFT code (288 atoms): 45 s on one H100.", "r²SCAN single point of the host alone in the perfect supercell, with a search for lower electronic states, in our DFT code (288 atoms): 1,391 s on 16 vCPUs (AMD EPYC).", "RPBE single point of the defect in the perfect supercell, with a search for lower electronic states, in our DFT code (288 atoms): 28 s on one H100.", "RPBE single point of the host alone in the perfect supercell, with a search for lower electronic states, in our DFT code (288 atoms): 789 s on 16 vCPUs (AMD EPYC)."]}